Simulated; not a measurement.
{"material": "I-42d CuAlSe₂(101) on Ia-3d Y₃Al₅O₁₂(110)", "family": "junctions of semiconductors and insulators", "design": {"substrate": "Y3Al5O12", "film": "CuAlSe2", "fit": 1}, "method": "One abrupt interface between two stoichiometric slabs in vacuum, at 0 K, with the film strained to the substrate. Indices are on the axes of each space group's standard setting. Each crystal was relaxed beforehand in r²SCAN+rVV10 in VASP. The learned potential PET-MAD ranked its faces and endings, and with D3 chose the arrangement, and but for magnetic metals and some other magnets set the film's thinning and inner displacements and each slab's far face, which DFT holds as they are. r²SCAN+rVV10 in our DFT code (PAW, 480 eV, dipole correction) relaxed up to 6 Å on each side of the interface, and the same atoms of each slab alone, for up to three pairs of endings. The values are those of the pair with the highest work of separation less the cost of its two cuts, which is the potential's less what the bare slabs gain in DFT. That pair's bare substrate is then looked up in a table, made once beforehand, of the slabs that this library's calculations relaxed for the same cut of that face. The lowest in the same cell and on the same k-mesh is taken, unless one on another mesh, or in a smaller cell that tiles this one, is clearly lower. Any with more paired anions is passed over. The table's slab is run as it stands, in this cell and on this k-mesh, and here it's 0.26 J/m² lower than the search's own. So the work of separation, the substrate's bare levels and the dipole are that slab's. The bare film is the search's own, and may not be its lowest. The field that carries the joined cell's band edges to the interface is still fitted with the search's own slab. Band edges are those of the unstrained bulk crystals in HSE06, plus any spin–orbit shift, lined up by the atoms' potentials in each slab's middle, and followed to the interface along any field there. The spin–orbit shifts of Y₃Al₅O₁₂ and CuAlSe₂ are from r²SCAN in VASP.", "check_against_measurements": {"summary": "The valence offsets were compared with published measurements on 103 pairs, whatever face was measured, and the conduction offsets on 40, many of them derived from measured gaps. They were 0.91 and 0.93 eV off (root mean square). Half of the valence offsets were within 0.38 eV, but 19 missed by over 1 eV, and the worst by 3.9 eV. Sorted afterwards, those with a face that is said to be made neutral by a partly filled plane, or with a warning of a field, did no better than predicting no change, and those with a gap of over 6 eV were about 1.2 eV off. The work and the dipole are unchecked. About a fifth of the library was added after this comparison: most of its magnets, ordered alloys and semimetals, every crystal of over 24 atoms, and those with Pr, Nd or a noble gas.", "properties": {"valence offset": {"bar": "missed, with a mean error in a change of 0.92 eV, against a bar of 0.35 and 1.76 for predicting no change", "least_change_taken_as_resolved": "0.95 eV"}, "conduction offset": {"bar": "missed, with a mean error in a change of 0.70 eV, against a bar of 0.35 and 1.42 for predicting no change", "least_change_taken_as_resolved": "0.95 eV"}}}, "known_limit": "Our DFT code often warns that a k-mesh, which is shifted off Γ, lacks the crystal's symmetry. For 107 bulk crystals with that warning, the HSE06 gaps were within 0.1 eV of VASP's. Its effect on the slabs is untested.", "warnings": ["Only those faces of Y₃Al₅O₁₂ that have small cells were tried, so it may have one of lower energy.", "Nothing tests how far the two crystals would react in time, or whether this interface could be grown. Other faces, endings or oxygen contents can give very different values."], "caution": "Some of these results are doubtful; see the notes after them.", "substrate": {"formula": "Y3Al5O12", "space_group": "Ia-3d", "lattice_lengths_A": [11.98, 11.98, 11.98], "face": "(110)", "cells_in_the_ending": 1, "outer_planes_before_relaxing": "O, YAl at 0.4 Å, O₃ at 1.0 Å, Y₂Al₂O₄ at 1.6 Å (the cut goes through a plane of O₄, and leaves it partly filled, with O)", "on_the_relaxed_bare_face": "each element's outermost atom lies at a depth of 0.0 Å for O, 0.6 Å for Y and 0.7 Å for Al", "hse06_gap_eV": 6.25, "r2scan_rvv10_gap_without_spin_orbit_coupling_eV": 5.06, "spin_orbit_coupling_included": true, "bare_ionisation_energy_eV": 7.45, "bare_electron_affinity_eV": 1.2}, "film": {"formula": "CuAlSe2", "space_group": "I-42d", "lattice_lengths_A": [5.575, 5.575, 11.013], "face": "(101)", "cells_in_the_ending": 1, "outer_planes_before_relaxing": "Se, Al at 0.6 Å, Se at 1.2 Å, Al at 1.9 Å", "on_the_relaxed_bare_face": "each element's outermost atom lies at a depth of 0.0 Å for Se, 1.3 Å for Al and 3.0 Å for Cu", "note": "The lattice lengths are the unstrained crystal's, and the bare levels the strained film's.", "hse06_gap_eV": 2.31, "r2scan_rvv10_gap_without_spin_orbit_coupling_eV": 1.52, "spin_orbit_coupling_included": true, "bare_ionisation_energy_eV": 6.01, "bare_electron_affinity_eV": 3.7}, "fit": "3 cells of CuAlSe₂(101) on 1 of Y₃Al₅O₁₂(110), with [13-1] along [1-1-1], in 101.5 Å² and 320 atoms; the film is strained by +1.3% and −2.9% in the plane and +0.5% along its normal", "values": {"valence_offset_eV": 2.61, "conduction_offset_eV": -1.33, "work_of_separation_J_per_m2": 1.25, "shortest_distance_across_A": 1.74, "interface_dipole_eV": 1.17, "alignment": "straddling (type I), with the lower conduction edge in CuAlSe₂ and the higher valence edge in CuAlSe₂"}, "standard_errors": {}, "definitions": {"valence_offset_eV": "The film's valence edge less the substrate's.", "conduction_offset_eV": "The film's conduction edge less the substrate's.", "work_of_separation_J_per_m2": "The energy to part the interface into two relaxed slabs, with the film still strained.", "shortest_distance_across_A": "The shortest distance between an atom of the substrate and one of the film.", "interface_dipole_eV": "How far joining raises the film's levels against the substrate's, from where a common vacuum level puts them."}, "search": ["the learned potential PET-MAD, with D3's dispersion, relaxed 64 placings of 2 pairs of endings, and has a work of separation of 1.53 J/m² for this one, against its own bare slabs", "Y₃Al₅O₁₂ ends, before relaxing and in one cell of its face, in O, YAl at 0.4 Å, O₃ at 1.0 Å, Y₂Al₂O₄ at 1.6 Å (the cut goes through a plane of O₄, and leaves it partly filled, with O)", "CuAlSe₂ ends, before relaxing and in one cell of its face, in Se, Al at 0.6 Å, Se at 1.2 Å, Al at 1.9 Å"], "other_endings": ["with CuAlSe₂ ending in Cu, Se at 0.6 Å, Cu at 1.2 Å, Se at 1.9 Å, the search's own cells rank 0.54 J/m² behind in the same DFT, and that pair was taken no further"], "bonding": "shortest distance across 1.74 Å (Al–O, the film's atom first); contacts within 1.17 times their covalent radii and 0.7 Å of both atoms' shortest: Al–O 3.0 per nm² at 1.74–1.80 Å, Se–Al 3.0 per nm² at 2.36–2.80 Å, Se–Y 3.0 per nm² at 2.96–3.06 Å", "structure": {"cell_A": [[10.375, 0.0, 0.0], [-3.458, 9.782, 0.0], [0.0, 0.0, 60.48]], "symbols": "O Y Al O O O Y Y Al Al O O O O O O O O Al Al Al Al O O O O O O O O Y Y Al Al O O O O Y Y Al Al O O O O Y Y Al Al O O O O O O O O Al Al Al Al O O O O O O O O Y Y Al Al O O O O Y Y Al Al O O O O Y Y Al Al O O O O O O O O Al Al Al Al O O O O O O O O Y Y Al Al O O O O Y Y Al Al O O O O Y Y Al Al O O O O O O O O Al Al Al Al O O O O O O O O Y Y Al Al O O O O Y Y Al Al O O O O Y Y Al Al O O O O O O O O Al Al Al Al O O O O O O O O Y Y Al Al O O O Y Al O Cu Se Cu Se Al Se Al Se Cu Se Cu Se Al Se Al Se Cu Se Cu Se Al Se Al Se Cu Se Cu Se Al Se Al Se Cu Se Cu Se Al Se Al Se Cu Se Cu Se Al Se Al Se Cu Se Cu Se Al Se Al Se Cu Se Cu Se Al Se Al Se Cu Se Cu Se Al Se Al Se Cu Se Cu Se Al Se Al Se Cu Se Cu Se Al Se Al Se Cu Se Cu Se Al Se Al Se Cu Se Cu Se Al Se Al Se Cu Se Cu Se Al Se Al Se Cu Se Cu Se Al Se Al Se", "substrate_atoms": 200, "positions_from_the_learned_potential_A": [[2.89, 2.3, 7.01], [6.27, 4.74, 7.37], [4.39, 2.21, 7.78], [6.03, 1.92, 7.11], [2.37, 5.06, 7.79], [-0.4, 4.88, 7.72], [1.13, 3.18, 7.88], [0.95, 6.58, 8.21], [4.17, 7.96, 8.42], [7.53, 1.71, 8.1], [9.15, 1.07, 8.01], [2.61, 8.51, 8.12], [7.46, 6.0, 8.46], [4.8, 3.78, 8.54], [4.73, 6.34, 8.35], [7.62, 3.45, 8.55], [0.26, 8.62, 9.09], [1.24, 1.22, 9.1], [10.16, 0.24, 9.3], [-1.57, 4.86, 9.15], [3.47, 4.93, 9.22], [1.76, 9.61, 9.34], [6.73, 1.01, 9.56], [5.3, 8.72, 9.47], [2.34, 3.56, 9.91], [-0.52, 6.25, 9.97], [-0.54, 3.62, 10.1], [2.37, 6.26, 10.08], [-2.57, 8.49, 10.16], [4.19, 1.4, 9.57], [6.21, 6.73, 10.21], [6.19, 3.14, 10.37], [2.49, 1.82, 10.13], [-0.86, 7.96, 10.24], [4.67, 4.9, 10.78], [7.5, 4.93, 10.81], [2.14, 9.02, 11.03], [9.82, 0.8, 11.02], [0.88, 4.87, 11.32], [7.76, 0.02, 11.45], [2.6, 7.35, 11.42], [9.49, 2.49, 11.38], [4.29, 7.56, 11.83], [7.8, 2.3, 11.85], [-0.49, 8.42, 11.95], [2.28, 1.38, 11.86], [4.28, 0.58, 12.46], [-2.61, 9.16, 12.38], [7.79, 5.51, 12.43], [4.31, 4.3, 12.39], [5.27, 2.79, 12.43], [6.8, 6.98, 12.46], [0.14, 3.12, 12.66], [1.59, 6.66, 12.66], [-0.89, 5.78, 12.8], [2.62, 4.0, 12.8], [5.65, 9.19, 13.32], [6.45, 0.59, 13.32], [6.92, 2.45, 13.49], [1.73, 2.45, 13.49], [5.19, 7.34, 13.49], [-0.0, 7.34, 13.49], [4.72, 5.48, 13.66], [7.38, 4.3, 13.66], [0.89, 8.89, 14.18], [0.84, 0.89, 14.18], [3.32, 1.77, 14.32], [-1.59, 8.01, 14.32], [8.51, 2.06, 14.49], [3.6, 7.72, 14.49], [-0.86, 4.28, 14.55], [2.59, 5.5, 14.55], [2.59, 9.17, 14.55], [9.51, 0.61, 14.55], [0.47, 6.26, 15.01], [1.26, 3.52, 15.01], [6.08, 7.16, 15.18], [6.02, 2.62, 15.18], [2.59, -0.0, 15.61], [6.05, 4.89, 15.61], [7.78, 7.34, 15.61], [4.32, 2.45, 15.61], [8.18, 5.67, 16.03], [3.92, 4.11, 16.03], [9.21, 0.08, 16.2], [2.9, 9.7, 16.2], [4.32, 7.95, 16.66], [7.78, 1.83, 16.66], [0.86, 3.06, 16.66], [0.86, 6.72, 16.66], [2.57, 6.26, 16.72], [-0.84, 3.52, 16.72], [4.02, 1.28, 16.89], [-2.29, 8.51, 16.89], [1.17, 1.36, 17.03], [0.56, 8.42, 17.03], [7.05, 3.83, 17.56], [5.05, 5.95, 17.56], [3.46, 4.89, 17.72], [5.19, -0.0, 17.72], [0.0, 0.0, 17.72], [-1.73, 4.89, 17.72], [-0.14, 5.95, 17.89], [1.87, 3.83, 17.89], [5.75, 8.42, 18.41], [6.35, 1.36, 18.41], [2.9, 8.51, 18.56], [9.21, 1.28, 18.56], [4.35, 3.52, 18.72], [7.75, 6.26, 18.72], [2.59, 1.83, 18.78], [-0.86, 7.95, 18.78], [6.05, 6.72, 18.78], [6.05, 3.06, 18.78], [-2.29, 9.7, 19.24], [4.02, 0.08, 19.24], [-1.26, 4.11, 19.41], [2.99, 5.67, 19.41], [4.32, 9.78, 19.84], [0.86, 4.89, 19.84], [-0.86, 2.45, 19.84], [2.59, 7.34, 19.84], [0.84, 2.62, 20.27], [0.89, 7.16, 20.27], [6.45, 3.52, 20.44], [5.65, 6.26, 20.44], [7.78, 5.5, 20.9], [4.32, 4.28, 20.9], [4.32, 0.61, 20.9], [-2.59, 9.17, 20.9], [-1.59, 7.72, 20.96], [3.32, 2.06, 20.96], [3.6, 8.01, 21.13], [8.51, 1.77, 21.13], [6.02, 0.89, 21.27], [6.08, 8.89, 21.27], [2.2, 4.3, 21.79], [-0.47, 5.48, 21.79], [-0.0, 7.34, 21.96], [5.19, 7.34, 21.96], [1.73, 2.45, 21.96], [6.92, 2.45, 21.96], [1.26, 0.59, 22.13], [0.47, 9.19, 22.13], [7.82, 4.0, 22.64], [4.28, 5.79, 22.65], [6.79, 6.68, 22.76], [5.32, 3.13, 22.73], [1.59, 6.98, 23.01], [0.13, 2.82, 22.99], [2.6, 9.12, 22.99], [9.52, 0.62, 23.02], [-0.85, 4.29, 23.04], [2.56, 5.52, 23.02], [7.38, 1.34, 23.46], [4.71, 8.39, 23.52], [2.6, 2.25, 23.64], [-0.89, 7.56, 23.65], [6.08, 4.9, 24.03], [-0.9, 9.78, 24.03], [4.3, 2.47, 23.99], [-2.59, 7.35, 24.05], [4.71, 0.8, 24.39], [-2.99, 9.0, 24.53], [2.29, 4.96, 24.67], [-0.54, 4.89, 24.67], [0.86, 3.08, 25.24], [0.9, 6.67, 25.37], [4.32, 7.91, 25.18], [7.79, 1.82, 25.09], [9.48, 1.32, 25.2], [2.62, 8.42, 25.29], [7.47, 6.18, 25.31], [4.63, 3.62, 25.26], [4.68, 6.22, 25.53], [7.41, 3.49, 25.39], [0.19, 8.8, 26.14], [1.61, 0.98, 26.15], [-3.45, 9.78, 26.28], [-1.72, 4.96, 26.22], [3.46, 4.83, 26.1], [5.15, 0.12, 25.98], [6.8, 0.97, 26.32], [5.29, 8.69, 26.44], [2.46, 3.37, 26.82], [-0.72, 6.42, 26.88], [-0.61, 3.62, 26.82], [2.35, 6.01, 27.14], [-2.67, 8.43, 27.28], [4.49, 1.36, 27.15], [6.25, 6.64, 27.25], [5.98, 3.18, 27.11], [2.8, 1.73, 27.22], [-0.99, 8.08, 27.26], [4.55, 4.74, 27.73], [7.37, 4.89, 27.56], [9.7, 0.96, 27.89], [7.8, 0.05, 28.09], [9.28, 2.65, 28.11], [7.5, 2.32, 28.58], [-1.19, 5.91, 52.68], [5.52, 2.73, 53.47], [5.03, 4.58, 52.13], [7.1, 5.86, 51.8], [5.92, 1.73, 51.37], [8.15, 2.32, 50.62], [8.12, 4.64, 50.01], [4.56, 2.02, 49.39], [4.42, 4.34, 48.77], [6.66, 4.96, 48.14], [6.49, 7.28, 47.5], [7.57, 1.39, 46.88], [7.43, 3.69, 46.27], [5.02, 7.61, 45.63], [3.76, 3.38, 45.0], [5.97, 4.02, 44.4], [5.83, 6.34, 43.76], [6.92, 0.44, 43.13], [6.75, 2.75, 42.5], [4.37, 6.64, 41.87], [-1.53, 5.68, 41.27], [5.28, 3.08, 40.63], [5.17, 5.38, 40.0], [7.38, 6.02, 39.39], [6.09, 1.81, 38.76], [8.33, 2.43, 38.13], [8.16, 4.75, 37.5], [4.63, 2.12, 36.87], [4.49, 4.42, 36.26], [6.69, 5.08, 35.63], [6.58, 7.37, 35.0], [7.62, 1.65, 34.46], [7.53, 3.96, 33.62], [5.04, 7.66, 33.23], [3.7, 3.57, 32.39], [5.99, 4.19, 31.76], [5.83, 6.53, 31.29], [7.01, 0.61, 30.91], [7.38, 2.89, 30.28], [4.35, 7.26, 29.56], [3.42, 2.65, 52.68], [6.67, 9.25, 53.47], [9.65, 1.32, 52.13], [1.34, 2.6, 51.8], [7.08, 8.25, 51.37], [-1.07, 8.85, 50.62], [2.36, 1.38, 50.01], [5.71, 8.54, 49.39], [9.03, 1.08, 48.77], [0.89, 1.7, 48.14], [0.73, 4.02, 47.5], [-1.65, 7.91, 46.88], [1.67, 0.43, 46.27], [-0.74, 4.35, 45.63], [8.37, 0.12, 45.0], [0.21, 0.76, 44.4], [0.07, 3.07, 43.76], [-2.31, 6.96, 43.13], [-2.47, 9.27, 42.5], [8.98, 3.38, 41.87], [3.08, 2.42, 41.27], [6.43, 9.6, 40.63], [-0.59, 2.12, 40.0], [1.62, 2.76, 39.39], [7.24, 8.33, 38.76], [-0.9, 8.95, 38.13], [2.4, 1.49, 37.5], [5.78, 8.64, 36.87], [9.1, 1.16, 36.26], [0.93, 1.82, 35.63], [0.82, 4.11, 35.0], [-1.61, 8.05, 34.43], [1.75, 0.51, 33.59], [-0.54, 4.63, 33.19], [8.45, 0.19, 32.8], [0.15, 1.07, 31.91], [0.62, 3.43, 31.44], [-2.41, 7.06, 30.5], [-1.89, 9.24, 31.02], [-1.0, 4.13, 29.93], [4.57, 9.17, 52.68], [0.9, 5.99, 53.47], [0.42, 7.84, 52.13], [2.49, 9.12, 51.8], [1.31, 4.99, 51.37], [3.54, 5.59, 50.62], [3.51, 7.9, 50.01], [-0.05, 5.28, 49.39], [-0.19, 7.6, 48.77], [2.05, 8.22, 48.14], [5.34, 0.76, 47.5], [2.96, 4.65, 46.88], [2.82, 6.95, 46.27], [3.87, 1.09, 45.63], [-0.85, 6.64, 45.0], [1.36, 7.28, 44.4], [1.22, 9.6, 43.76], [2.3, 3.7, 43.13], [2.14, 6.01, 42.5], [3.22, 0.12, 41.87], [4.23, 8.94, 41.27], [0.67, 6.34, 40.63], [0.56, 8.64, 40.0], [2.77, 9.28, 39.39], [1.48, 5.07, 38.76], [3.72, 5.69, 38.13], [3.55, 8.01, 37.5], [0.02, 5.38, 36.87], [-0.12, 7.68, 36.26], [2.08, 8.34, 35.63], [5.43, 0.85, 35.0], [3.03, 4.79, 34.37], [2.64, 7.11, 33.62], [3.98, 1.25, 33.09], [-0.82, 7.14, 32.35], [1.41, 7.34, 31.62], [1.33, 9.62, 31.29], [2.64, 3.69, 30.26], [3.14, 5.41, 28.56], [3.12, 0.04, 29.34]], "relaxed_positions_A": [[2.89, 2.3, 7.01], [6.27, 4.74, 7.37], [4.39, 2.21, 7.78], [6.03, 1.92, 7.11], [2.37, 5.06, 7.79], [-0.4, 4.88, 7.72], [1.13, 3.18, 7.88], [0.95, 6.58, 8.21], [4.17, 7.96, 8.42], [7.53, 1.71, 8.1], [9.15, 1.07, 8.01], [2.61, 8.51, 8.12], [7.46, 6.0, 8.46], [4.8, 3.78, 8.54], [4.73, 6.34, 8.35], [7.62, 3.45, 8.55], [0.26, 8.62, 9.09], [1.24, 1.22, 9.1], [10.16, 0.24, 9.3], [-1.57, 4.86, 9.15], [3.47, 4.93, 9.22], [1.76, 9.61, 9.34], [6.73, 1.01, 9.56], [5.3, 8.72, 9.47], [2.34, 3.56, 9.91], [-0.52, 6.25, 9.97], [-0.54, 3.62, 10.1], [2.37, 6.26, 10.08], [-2.57, 8.49, 10.16], [4.19, 1.4, 9.57], [6.21, 6.73, 10.21], [6.19, 3.14, 10.37], [2.49, 1.82, 10.13], [-0.86, 7.96, 10.24], [4.67, 4.9, 10.78], [7.5, 4.93, 10.81], [2.14, 9.02, 11.03], [9.82, 0.8, 11.02], [0.88, 4.87, 11.32], [7.76, 0.02, 11.45], [2.6, 7.35, 11.42], [9.49, 2.49, 11.38], [4.29, 7.56, 11.83], [7.8, 2.3, 11.85], [-0.49, 8.42, 11.95], [2.28, 1.38, 11.86], [4.28, 0.58, 12.46], [-2.61, 9.16, 12.38], [7.79, 5.51, 12.43], [4.31, 4.3, 12.39], [5.27, 2.79, 12.43], [6.8, 6.98, 12.46], [0.14, 3.12, 12.66], [1.59, 6.66, 12.66], [-0.89, 5.78, 12.8], [2.62, 4.0, 12.8], [5.65, 9.19, 13.32], [6.45, 0.59, 13.32], [6.92, 2.45, 13.49], [1.73, 2.45, 13.49], [5.19, 7.34, 13.49], [0.0, 7.34, 13.49], [4.72, 5.48, 13.66], [7.38, 4.3, 13.66], [0.89, 8.89, 14.18], [0.84, 0.89, 14.18], [3.32, 1.77, 14.32], [-1.59, 8.01, 14.32], [8.51, 2.06, 14.49], [3.6, 7.72, 14.49], [-0.86, 4.28, 14.55], [2.59, 5.5, 14.55], [2.59, 9.17, 14.55], [9.51, 0.61, 14.55], [0.47, 6.26, 15.01], [1.26, 3.52, 15.01], [6.08, 7.16, 15.18], [6.02, 2.62, 15.18], [2.59, 0.0, 15.61], [6.05, 4.89, 15.61], [7.78, 7.34, 15.61], [4.32, 2.45, 15.61], [8.18, 5.67, 16.03], [3.92, 4.11, 16.03], [9.21, 0.08, 16.2], [2.9, 9.7, 16.2], [4.32, 7.95, 16.66], [7.78, 1.83, 16.66], [0.86, 3.06, 16.66], [0.86, 6.72, 16.66], [2.57, 6.26, 16.72], [-0.84, 3.52, 16.72], [4.02, 1.28, 16.89], [-2.29, 8.51, 16.89], [1.17, 1.36, 17.03], [0.56, 8.42, 17.03], [7.05, 3.83, 17.56], [5.05, 5.95, 17.56], [3.46, 4.89, 17.72], [5.19, 0.0, 17.72], [0.0, 0.0, 17.72], [-1.73, 4.89, 17.72], [-0.14, 5.95, 17.89], [1.87, 3.83, 17.89], [5.75, 8.42, 18.41], [6.35, 1.36, 18.41], [2.9, 8.51, 18.56], [9.21, 1.28, 18.56], [4.35, 3.52, 18.72], [7.75, 6.26, 18.72], [2.59, 1.83, 18.78], [-0.86, 7.95, 18.78], [6.05, 6.72, 18.78], [6.05, 3.06, 18.78], [-2.29, 9.7, 19.24], [4.02, 0.08, 19.24], [-1.26, 4.11, 19.41], [2.99, 5.67, 19.41], [4.32, 9.78, 19.84], [0.86, 4.89, 19.84], [-0.86, 2.45, 19.84], [2.59, 7.34, 19.84], [0.84, 2.62, 20.27], [0.89, 7.16, 20.27], [6.45, 3.52, 20.44], [5.65, 6.26, 20.44], [7.78, 5.5, 20.9], [4.32, 4.28, 20.9], [4.32, 0.61, 20.9], [-2.59, 9.17, 20.9], [-1.59, 7.72, 20.96], [3.32, 2.06, 20.96], [3.6, 8.01, 21.13], [8.51, 1.77, 21.13], [6.02, 0.89, 21.27], [6.08, 8.89, 21.27], [2.2, 4.3, 21.79], [-0.47, 5.48, 21.79], [0.0, 7.34, 21.96], [5.19, 7.34, 21.96], [1.73, 2.45, 21.96], [6.92, 2.45, 21.96], [1.26, 0.59, 22.13], [0.47, 9.19, 22.13], [7.82, 4.0, 22.64], [4.28, 5.79, 22.65], [6.79, 6.68, 22.77], [5.33, 3.13, 22.74], [1.59, 6.98, 23.02], [0.13, 2.82, 22.99], [2.6, 9.12, 22.99], [9.52, 0.62, 23.02], [-0.85, 4.29, 23.04], [2.57, 5.52, 23.02], [7.38, 1.34, 23.46], [4.71, 8.39, 23.52], [2.6, 2.25, 23.64], [-0.89, 7.56, 23.65], [6.08, 4.9, 24.04], [-0.9, 9.77, 24.02], [4.3, 2.47, 23.99], [-2.59, 7.35, 24.06], [4.71, 0.8, 24.39], [-2.99, 9.0, 24.54], [2.29, 4.96, 24.67], [-0.54, 4.89, 24.67], [0.86, 3.08, 25.24], [0.9, 6.67, 25.38], [4.32, 7.91, 25.18], [7.79, 1.82, 25.1], [9.48, 1.32, 25.2], [2.62, 8.43, 25.3], [7.47, 6.18, 25.31], [4.64, 3.62, 25.27], [4.68, 6.22, 25.53], [7.41, 3.49, 25.4], [0.2, 8.8, 26.16], [1.61, 0.99, 26.16], [-3.46, 9.78, 26.28], [-1.72, 4.96, 26.21], [3.46, 4.83, 26.1], [5.15, 0.12, 25.98], [6.8, 0.98, 26.32], [5.29, 8.69, 26.44], [2.46, 3.37, 26.83], [-0.72, 6.42, 26.88], [-0.61, 3.62, 26.82], [2.35, 6.01, 27.13], [-2.67, 8.43, 27.28], [4.49, 1.36, 27.15], [6.24, 6.64, 27.26], [5.98, 3.18, 27.12], [2.8, 1.73, 27.21], [-0.99, 8.07, 27.26], [4.55, 4.76, 27.73], [7.36, 4.89, 27.56], [9.7, 0.96, 27.89], [7.8, 0.05, 28.1], [9.29, 2.65, 28.12], [7.52, 2.32, 28.59], [-1.2, 5.93, 52.7], [5.51, 2.75, 53.49], [5.03, 4.59, 52.15], [7.1, 5.87, 51.83], [5.92, 1.74, 51.39], [8.14, 2.34, 50.64], [8.12, 4.66, 50.03], [4.55, 2.04, 49.41], [4.42, 4.35, 48.79], [6.65, 4.98, 48.16], [6.49, 7.29, 47.53], [7.57, 1.4, 46.9], [7.43, 3.7, 46.29], [5.01, 7.62, 45.65], [3.76, 3.4, 45.03], [5.97, 4.04, 44.42], [5.83, 6.35, 43.78], [6.91, 0.45, 43.16], [6.74, 2.77, 42.52], [4.37, 6.66, 41.9], [-1.54, 5.7, 41.29], [5.27, 3.1, 40.65], [5.17, 5.39, 40.02], [7.38, 6.03, 39.42], [6.09, 1.82, 38.78], [8.32, 2.45, 38.15], [8.16, 4.76, 37.52], [4.62, 2.13, 36.89], [4.49, 4.43, 36.29], [6.68, 5.09, 35.65], [6.58, 7.39, 35.02], [7.62, 1.65, 34.47], [7.52, 3.96, 33.64], [5.03, 7.67, 33.25], [3.72, 3.57, 32.4], [5.99, 4.19, 31.77], [5.81, 6.54, 31.31], [7.0, 0.62, 30.92], [7.39, 2.9, 30.28], [4.35, 7.27, 29.58], [3.41, 2.67, 52.7], [6.66, 9.27, 53.49], [9.64, 1.33, 52.15], [1.33, 2.61, 51.83], [7.07, 8.26, 51.39], [-1.08, 8.86, 50.64], [2.35, 1.4, 50.03], [5.71, 8.56, 49.41], [9.03, 1.09, 48.79], [0.89, 1.72, 48.16], [0.72, 4.03, 47.53], [-1.66, 7.93, 46.9], [1.66, 0.44, 46.29], [-0.75, 4.36, 45.65], [8.37, 0.14, 45.03], [0.2, 0.78, 44.42], [0.06, 3.09, 43.78], [-2.31, 6.97, 43.16], [-2.48, 9.29, 42.52], [8.98, 3.4, 41.9], [3.07, 2.44, 41.29], [6.43, 9.62, 40.65], [-0.6, 2.13, 40.02], [1.61, 2.77, 39.42], [7.24, 8.35, 38.78], [-0.9, 8.97, 38.15], [2.39, 1.5, 37.52], [5.78, 8.66, 36.89], [9.1, 1.17, 36.29], [0.92, 1.83, 35.65], [0.81, 4.13, 35.02], [-1.6, 8.06, 34.43], [1.73, 0.55, 33.65], [-0.55, 4.62, 33.19], [8.45, 0.19, 32.79], [0.16, 1.08, 31.93], [0.63, 3.43, 31.44], [-2.41, 7.06, 30.52], [-1.88, 9.24, 31.03], [-0.98, 4.15, 29.93], [4.57, 9.19, 52.7], [0.9, 6.01, 53.49], [0.42, 7.85, 52.15], [2.49, 9.13, 51.83], [1.31, 5.0, 51.39], [3.53, 5.6, 50.64], [3.5, 7.92, 50.03], [-0.06, 5.3, 49.41], [-0.2, 7.61, 48.79], [2.04, 8.24, 48.16], [5.33, 0.77, 47.53], [2.95, 4.66, 46.9], [2.82, 6.96, 46.29], [3.86, 1.1, 45.65], [-0.85, 6.66, 45.03], [1.36, 7.3, 44.42], [1.22, 9.61, 43.78], [2.3, 3.71, 43.16], [2.13, 6.03, 42.52], [3.21, 0.14, 41.9], [4.23, 8.96, 41.29], [0.66, 6.36, 40.65], [0.56, 8.66, 40.02], [2.77, 9.29, 39.42], [1.47, 5.09, 38.78], [3.71, 5.71, 38.15], [3.54, 8.02, 37.52], [0.01, 5.4, 36.89], [-0.13, 7.69, 36.29], [2.07, 8.36, 35.65], [5.43, 0.87, 35.02], [3.03, 4.79, 34.38], [2.65, 7.12, 33.64], [3.97, 1.24, 33.11], [-0.82, 7.08, 32.37], [1.4, 7.33, 31.65], [1.33, 9.62, 31.3], [2.64, 3.68, 30.26], [3.14, 5.42, 28.56], [3.14, 0.03, 29.35]], "largest_force_eV_per_A": 0.03}, "notes_on_the_results": {"warnings": ["Y₃Al₅O₁₂'s bare levels, and so the dipole, are those of its partly filled plane, and may be far from a real surface's. So may the line-up, where the crystals hardly bond.", "The joined cell has rearranged, moving an atom of Al in CuAlSe₂ by 1.9 Å, and another search could end elsewhere.", "Alone, the slab of Y₃Al₅O₁₂ has rearranged, moving an atom of O by 2.8 Å. Its bare levels are that slab's, and the work is measured against it.", "The method joins the film to the table's slab again only where under 0.5 J/m² of work is left, so this joined cell is the search's own, and may not be the lowest. A lower one would have a higher work, and could have another line-up and dipole.", "The comparison with measurements had each search's own bare slabs and joined cell, so it doesn't test a work that is found this way."]}, "run_times": ["structure search with the learned potential PET-MAD and D3 (320 atoms): 1,593 s on 16 vCPUs (AMD EPYC).", "r²SCAN+rVV10 potentials and edges of a bulk crystal in our DFT code, 2 runs (8 to 80 atoms): 7 to 13 s each on 16 vCPUs (AMD EPYC).", "HSE06 band edges of a bulk crystal in our DFT code (80 atoms): 28 s on 60 vCPUs (AMD EPYC).", "HSE06 band edges of a bulk crystal in our DFT code (8 atoms): 10 s on 16 vCPUs (AMD EPYC).", "r²SCAN+rVV10 relaxation of a slab in our DFT code, 5 runs (120 to 320 atoms): 129 to 2,644 s each on 16 vCPUs (Intel Xeon).", "r²SCAN+rVV10 single point of a slab in our DFT code, 5 runs (120 to 320 atoms): 73 to 798 s each on 16 vCPUs (Intel Xeon).", "r²SCAN+rVV10 single point of the table's slab in our DFT code (200 atoms): 101 s on 16 vCPUs (AMD EPYC).", "HSE06 band edges of Y₃Al₅O₁₂, at listed points and over the zone, in our DFT code (80 atoms): 61 s on 16 vCPUs (AMD EPYC).", "HSE06 band edges of CuAlSe₂, at listed points and over the zone, in our DFT code (8 atoms): 14 s on 16 vCPUs (AMD EPYC)."]}